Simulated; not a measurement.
{"formula": "Zr5Mn4Zn", "space_group": "P4/mmm", "property": "plasma frequency and Fermi velocity", "method": {"name": "r²SCAN", "program": "The DFT code and BoltzTraP2 26.3.1", "known_error": "In our tests on 28 metals, its plasma frequencies missed the measured ones by 13% in the median and were mostly too high, most of all in the magnets Fe and FeSn, at 1.7 and 2.6 times the measured."}, "notes": ["BoltzTraP2 interpolated the bands from 1058 irreducible k-points. The sums over the Fermi surface are at 300 K, without spin–orbit coupling. The plasma frequency is Drude's, unscreened. All electrons are taken to have one mean free path λ, which isn't calculated. Correlations that make electrons heavier are left out.", "These are the figures of the magnetic order that is given, and can change much with that order.", "The remaining notes are on the crystal's structure and ground state.", "r²SCAN can give a metal moments that are too large, or that the real one lacks, and can choose the wrong order.", "r²SCAN's large moments on Mn made several metals' volumes over 5% too large in our tests."], "caution": "The crystal's structure or ground state is in some doubt; see the notes after the results.", "values": {"plasma_frequency_eV": 2.99, "rms_fermi_velocity_1e5_m_per_s": 3.45, "resistivity_times_mean_free_path_1e-16_ohm_m2": 20.4, "lowest_plasma_frequency_eV": 1.07, "highest_plasma_frequency_eV": 3.59, "resistivity_times_mean_free_path_along_best_axis_1e-16_ohm_m2": 14.4, "resistivity_times_mean_free_path_along_worst_axis_1e-16_ohm_m2": 124}, "structure": {"cell": {"a": 3.092, "c": 19.729}, "sites": [["Zr", "1a", 0, 0, 0], ["Zr", "2g", 0, 0, 0.1992], ["Zr", "2g", 0, 0, 0.4008], ["Mn", "2h", 0.5, 0.5, 0.1013], ["Mn", "2h", 0.5, 0.5, 0.3008], ["Zn", "1d", 0.5, 0.5, 0.5]], "relaxed_in": "r²SCAN", "starting_structure": "a guess, made by putting other elements into a known structure and scaling its cell"}, "ground_state": {"method": "r²SCAN", "program": "dft", "energy_above_hull_meV_per_atom": 105, "magnetic_order": "antiferromagnetic", "kind_of_order_is_decided_in_this_method": false}, "notes_on_the_results": {"notes": ["The plasma frequency is 3.59 eV in the ab plane and 1.07 along c, with a root mean square of 2.99. On their own k-mesh, these sums have 0.54 states per eV and atom at the Fermi level.", "The resistivity times λ is 14.4 × 10⁻¹⁶ Ω m² in the ab plane and 124 along c, with a harmonic mean of 20.4.", "The remaining notes are on the crystal's structure and ground state.", "The crystal's relaxation moved far from the starting structure.", "The magnetic order is undecided, since the lowest states are too close to rank with confidence."]}, "run_times": {"this_property": ["r²SCAN single point with band energies, 12 runs (20 atoms, 242 k-points, spin-polarised): from 32 s (bands at 42 k-points) to 3.0 min (bands at 320 k-points) on 16 vCPUs (AMD EPYC), summing to 22 min.", "BoltzTraP2, band interpolation and Boltzmann transport, 5 runs (20 atoms, 34 bands): from 5 s (42 irreducible k-points) to 15 s (1,058 irreducible k-points) on 4 vCPUs (AMD EPYC), summing to 42 s.", "Together these used 6.0 vCPU-hours."]}}